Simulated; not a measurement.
{"material": "P-4m2 Ga₂AsP(100) [zincblende (110)] on F-43m ZnSe(110)", "family": "junctions of semiconductors and insulators", "design": {"substrate": "ZnSe", "film": "Ga2AsP", "fit": 1}, "method": "One abrupt interface between two stoichiometric slabs in vacuum, at 0 K, with the film strained to the substrate. Indices are on the axes of each space group's standard setting. Each crystal was relaxed beforehand in r²SCAN+rVV10 in VASP. The learned potential PET-MAD ranked its faces and endings, and with D3 chose the arrangement, and but for magnetic metals and some other magnets set the film's thinning and inner displacements and each slab's far face, which DFT holds as they are. r²SCAN+rVV10 in our DFT code (PAW, 480 eV, dipole correction) relaxed up to 6 Å on each side of the interface, and the same atoms of each slab alone, for up to three pairs of endings. The values are those of the pair with the highest work of separation less the cost of its two cuts, which is the potential's less what the bare slabs gain in DFT. Band edges are those of the unstrained bulk crystals in HSE06, plus any spin–orbit shift from r²SCAN in VASP, lined up by the atoms' potentials in each slab's middle, and followed to the interface along any field there.", "check_against_measurements": {"summary": "The valence offsets were compared with published measurements on 103 pairs, whatever face was measured, and the conduction offsets on 40, many of them derived from measured gaps. They were 0.91 and 0.93 eV off (root mean square). Half of the valence offsets were within 0.38 eV, but 19 missed by over 1 eV, and the worst by 3.9 eV. Sorted afterwards, those with a face that is said to be made neutral by a partly filled plane, or with a warning of a field, did no better than predicting no change, and those with a gap of over 6 eV were about 1.2 eV off. The work and the dipole are unchecked. About a fifth of the library was added after this comparison: most of its magnets, ordered alloys and semimetals, every crystal of over 24 atoms, and those with Pr, Nd or a noble gas.", "properties": {"valence offset": {"bar": "missed, with a mean error in a change of 0.92 eV, against a bar of 0.35 and 1.76 for predicting no change", "least_change_taken_as_resolved": "0.95 eV"}, "conduction offset": {"bar": "missed, with a mean error in a change of 0.70 eV, against a bar of 0.35 and 1.42 for predicting no change", "least_change_taken_as_resolved": "0.95 eV"}}}, "known_limit": "Our DFT code often warns that a k-mesh, which is shifted off Γ, lacks the crystal's symmetry. For 107 bulk crystals with that warning, the HSE06 gaps were within 0.1 eV of VASP's. Its effect on the slabs is untested.", "warnings": ["Under this face, Ga₂AsP's ordered cell has planes with unlike shares of As and P, where a random alloy's are alike. So its bare levels and the values belong to this ordering and ending, and needn't be the alloy's.", "Ga₂AsP is a small ordered cell, which stands for a crystal whose mixed atoms are usually disordered. Its gap and band edges may differ from a random one's by a few tenths of an eV.", "Nothing tests how far the two crystals would react in time, or whether this interface could be grown. Other faces, endings or oxygen contents can give very different values."], "substrate": {"formula": "ZnSe", "space_group": "F-43m", "lattice_lengths_A": [5.645, 5.645, 5.645], "face": "(110)", "cells_in_the_ending": 1, "outer_planes_before_relaxing": "ZnSe, ZnSe at 2.0 Å", "on_the_relaxed_bare_face": "each element's outermost atom lies at a depth of 0.0 Å for Se and 0.6 Å for Zn", "hse06_gap_eV": 2.34, "r2scan_rvv10_gap_without_spin_orbit_coupling_eV": 1.87, "spin_orbit_coupling_included": true, "bare_ionisation_energy_eV": 6.18, "bare_electron_affinity_eV": 3.84}, "film": {"formula": "Ga2AsP", "space_group": "P-4m2", "lattice_lengths_A": [3.912, 3.912, 5.561], "face": "(100)", "cells_in_the_ending": 1, "outer_planes_before_relaxing": "GaP, GaAs at 2.0 Å", "on_the_relaxed_bare_face": "each element's outermost atom lies at a depth of 0.0 Å for P, 0.5 Å for Ga and 2.1 Å for As", "note": "The lattice lengths are the unstrained crystal's, and the bare levels the strained film's.", "hse06_gap_eV": 1.76, "r2scan_rvv10_gap_without_spin_orbit_coupling_eV": 1.45, "spin_orbit_coupling_included": true, "bare_ionisation_energy_eV": 5.44, "bare_electron_affinity_eV": 3.68}, "fit": "1 cell of Ga₂AsP(100) on 1 of ZnSe(110), with [010] along [1-10], in 22.5 Å² and 44 atoms; the film is strained by +2.0% and +1.5% in the plane and −0.7% along its normal", "values": {"valence_offset_eV": 0.78, "conduction_offset_eV": 0.2, "work_of_separation_J_per_m2": 1.51, "shortest_distance_across_A": 2.33, "interface_dipole_eV": 0.04, "alignment": "staggered (type II), with the lower conduction edge in ZnSe and the higher valence edge in Ga₂AsP"}, "standard_errors": {}, "definitions": {"valence_offset_eV": "The film's valence edge less the substrate's.", "conduction_offset_eV": "The film's conduction edge less the substrate's.", "work_of_separation_J_per_m2": "The energy to part the interface into two relaxed slabs, with the film still strained.", "shortest_distance_across_A": "The shortest distance between an atom of the substrate and one of the film.", "interface_dipole_eV": "How far joining raises the film's levels against the substrate's, from where a common vacuum level puts them."}, "search": ["the learned potential PET-MAD, with D3's dispersion, relaxed 32 placings of 2 pairs of endings, and has a work of separation of 1.50 J/m² for this one", "ZnSe ends, before relaxing and in one cell of its face, in ZnSe, ZnSe at 2.0 Å", "Ga₂AsP ends, before relaxing and in one cell of its face, in GaP, GaAs at 2.0 Å", "Ga₂AsP's indices are on its ordered cell's axes, and its (100) is the (110) face of its parent zincblende"], "other_endings": ["in the same DFT with Ga₂AsP ending in GaAs, GaP at 2.0 Å, which ranks 0.18 J/m² behind: valence offset +0.80 eV, conduction offset +0.22 eV, dipole +0.06 eV and work of separation 1.34 J/m², with a bare ionisation energy of 5.45 eV for Ga₂AsP and As–Zn nearest across (its joined cell's furthest atom, of Ga, moved 0.15 Å)"], "bonding": "shortest distance across 2.33 Å (P–Zn, the film's atom first); contacts within 1.17 times their covalent radii and 0.7 Å of both atoms' shortest: P–Zn 4.4 per nm² at 2.33 Å, Ga–Se 4.4 per nm² at 2.47 Å", "structure": {"cell_A": [[3.991, 0.0, 0.0], [0.0, 5.645, 0.0], [0.0, 0.0, 56.0]], "symbols": "Zn Se Zn Se Zn Se Zn Se Zn Se Zn Se Zn Se Zn Se Zn Se Zn Se Ga As Ga P Ga As Ga P Ga As Ga P Ga As Ga P Ga As Ga P Ga As Ga P", "substrate_atoms": 20, "positions_from_the_learned_potential_A": [[1.99, 3.24, 7.82], [3.99, 4.36, 7.18], [0.0, 5.63, 9.25], [2.0, 1.41, 9.35], [2.0, 2.83, 11.35], [0.0, 4.25, 11.31], [0.0, 0.0, 13.32], [2.0, 1.41, 13.32], [2.0, 2.82, 15.32], [0.0, 4.23, 15.32], [0.0, 0.0, 17.31], [2.0, 1.41, 17.31], [2.0, 2.82, 19.31], [0.0, 4.23, 19.31], [3.99, 5.64, 21.3], [1.99, 1.41, 21.3], [2.0, 2.83, 23.27], [3.99, 4.24, 23.3], [3.99, 5.55, 25.39], [1.99, 1.38, 25.26], [3.98, 0.23, 48.1], [1.98, 1.41, 48.82], [1.99, 2.73, 46.73], [3.98, 4.07, 46.6], [3.98, 5.48, 44.66], [1.99, 1.29, 44.71], [1.99, 2.73, 42.74], [3.98, 4.08, 42.74], [3.98, 5.47, 40.8], [1.99, 1.26, 40.8], [1.99, 2.73, 38.86], [3.98, 4.08, 38.86], [3.98, 5.47, 36.91], [1.99, 1.26, 36.92], [1.99, 2.73, 34.97], [3.98, 4.08, 34.97], [3.98, 5.47, 33.03], [1.99, 1.26, 33.03], [1.99, 2.74, 31.09], [3.98, 4.08, 31.1], [3.99, 5.47, 29.17], [1.99, 1.26, 29.15], [1.99, 2.81, 27.27], [3.99, 4.12, 27.23]], "relaxed_positions_A": [[1.99, 3.24, 7.82], [3.99, 4.36, 7.18], [0.0, 5.63, 9.25], [2.0, 1.41, 9.35], [2.0, 2.83, 11.35], [0.0, 4.25, 11.31], [0.0, 0.0, 13.32], [2.0, 1.41, 13.32], [2.0, 2.82, 15.32], [0.0, 4.23, 15.32], [0.0, 0.0, 17.31], [2.0, 1.41, 17.31], [2.0, 2.82, 19.31], [0.0, 4.23, 19.31], [3.99, 5.64, 21.3], [1.99, 1.41, 21.3], [2.0, 2.83, 23.27], [3.99, 4.24, 23.3], [3.99, 5.55, 25.39], [1.99, 1.38, 25.26], [3.98, 0.23, 48.1], [1.98, 1.41, 48.82], [1.99, 2.73, 46.73], [3.98, 4.07, 46.6], [3.98, 5.48, 44.66], [1.99, 1.29, 44.71], [1.99, 2.73, 42.74], [3.98, 4.08, 42.74], [3.98, 5.47, 40.8], [1.99, 1.26, 40.8], [1.99, 2.73, 38.86], [3.98, 4.08, 38.86], [3.98, 5.47, 36.91], [1.99, 1.26, 36.92], [1.99, 2.73, 34.97], [3.98, 4.08, 34.97], [3.98, 5.47, 33.03], [1.99, 1.26, 33.03], [1.99, 2.74, 31.09], [3.98, 4.08, 31.1], [3.99, 5.47, 29.17], [1.99, 1.26, 29.15], [1.99, 2.81, 27.27], [3.99, 4.12, 27.23]], "largest_force_eV_per_A": 0.066}, "run_times": ["structure search with the learned potential PET-MAD and D3 (44 atoms): 127 s on 16 vCPUs (AMD EPYC).", "r²SCAN+rVV10 potentials and edges of a bulk crystal in our DFT code, 2 runs (2 to 4 atoms): 5 to 7 s each on 16 vCPUs (Intel Xeon).", "HSE06 band edges of a bulk crystal in our DFT code, 2 runs (2 to 4 atoms): 6 s each on 16 vCPUs (AMD EPYC).", "r²SCAN+rVV10 relaxation of a slab in our DFT code, 5 runs (20 to 44 atoms): 32 to 73 s each on 16 vCPUs (Intel Xeon).", "r²SCAN+rVV10 single point of a slab in our DFT code, 5 runs (20 to 44 atoms): 23 to 61 s each on 16 vCPUs (Intel Xeon)."]}